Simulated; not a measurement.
{"series": "Covers on the 0.66 nm (100) film of CoSi (B20) with both faces ending in Co and Si that, as cut, lies 0.87 Å above the next layer, of Co and Si", "what_changes": "the element on its upper face, at 5.2 atoms per nm²", "about": "These values are gathered from the members' own records, and the series may have further members that aren't given here. A pair of members is compared in the methods that have both. The methods disagree on it if two put it in opposite orders, each by more than any stated margin, and it's otherwise too close to tell if one is within that margin. Signs are counted likewise. A percentage is null where the mean size is within the margin. Agreement between methods doesn't show that they're right.", "quantities": [{"quantity": "the change in the ballistic conductance along [010], in % of the bare film's", "methods_and_checks": ["Plane-wave DFT in VASP, for perfect, free-standing cuts through the crystal, relaxed in r²SCAN, and scaled to each other method's lattice. The cover has one atom in each repeat of the bare film, or 5.2 per nm². It's perfectly ordered, so it changes the bands but scatters nothing. Its atoms lie 4.4 Å apart, in rows that are 4.4 Å apart and run at 0° to [010] and 90° to [001]. Sizes are nominal. The ballistic conductance counts the open channels at 300 K, and isn't a resistivity. It hasn't been checked against measurements."], "members": [{"member": "Cl", "note": "A start with moments didn't settle or gave no result, so a lower magnetic state may be missed. It has moments in r²SCAN, unlike the bulk in these runs. r²SCAN tends to overestimate a metal's moments, so they may be too large or spurious. The methods differ by over half on the largest moment, which is part of their spread. In r²SCAN the conductance changes by over half within 0.1 eV of the chemical potential, so a small error in the levels would move it much. Of the bare film. In RPBE the conductance changes by over half within 0.1 eV of the chemical potential, so a small error in the levels would move it much.", "r²SCAN": -55.0, "PBEsol": -2.0, "RPBE": -9.0}, {"member": "F", "note": "It has moments in r²SCAN, unlike the bulk in these runs. r²SCAN tends to overestimate a metal's moments, so they may be too large or spurious. The methods differ by over half on the largest moment, which is part of their spread. Of the bare film. In RPBE the conductance changes by over half within 0.1 eV of the chemical potential, so a small error in the levels would move it much.", "r²SCAN": -20.0, "PBEsol": -27.0, "RPBE": -8.0}, {"member": "H", "note": "It has moments in r²SCAN, unlike the bulk in these runs. r²SCAN tends to overestimate a metal's moments, so they may be too large or spurious. Of the bare film. The methods differ by over half on the largest moment, which is part of their spread. Of the bare film. In RPBE the conductance changes by over half within 0.1 eV of the chemical potential, so a small error in the levels would move it much.", "r²SCAN": -32.0, "PBEsol": 2.0, "RPBE": 22.0}, {"member": "N", "note": "It has moments in r²SCAN, unlike the bulk in these runs. r²SCAN tends to overestimate a metal's moments, so they may be too large or spurious. The methods differ by over half on the largest moment, which is part of their spread. In RPBE the conductance changes by over half within 0.1 eV of the chemical potential, so a small error in the levels would move it much.", "r²SCAN": -35.0, "PBEsol": -27.0, "RPBE": -17.0}, {"member": "O", "note": "It has moments in r²SCAN, unlike the bulk in these runs. r²SCAN tends to overestimate a metal's moments, so they may be too large or spurious. Of the bare film. The methods differ by over half on the largest moment, which is part of their spread. Of the bare film. In RPBE the conductance changes by over half within 0.1 eV of the chemical potential, so a small error in the levels would move it much.", "r²SCAN": -44.0, "PBEsol": -27.0, "RPBE": -37.0}], "agreement": {"margin": 3.0, "all methods": {"on_each_member's_sign": {"agree": 3, "disagree": 1, "too_close_to_tell": 1}, "on_each_pair's_order": {"agree": 2, "disagree": 4, "too_close_to_tell": 4}}, "PBEsol against r²SCAN": {"on_each_member's_sign": {"agree": 3, "disagree": 0, "too_close_to_tell": 2}, "on_each_pair's_order": {"agree": 2, "disagree": 4, "too_close_to_tell": 4}, "mean_difference": 21.0, "mean_absolute_difference_as_percent_of_the_mean_size": 64.0, "mean_absolute_difference_in_changes_between_members_as_percent_of_their_mean_size": 178.0}, "RPBE against r²SCAN": {"on_each_member's_sign": {"agree": 4, "disagree": 1}, "on_each_pair's_order": {"agree": 5, "disagree": 3, "too_close_to_tell": 2}, "mean_difference": 27.4, "mean_absolute_difference_as_percent_of_the_mean_size": 73.7, "mean_absolute_difference_in_changes_between_members_as_percent_of_their_mean_size": 156.1}}}, {"quantity": "the change in the ballistic conductance along [001], in % of the bare film's", "methods_and_checks": ["Plane-wave DFT in VASP, for perfect, free-standing cuts through the crystal, relaxed in r²SCAN, and scaled to each other method's lattice. The cover has one atom in each repeat of the bare film, or 5.2 per nm². It's perfectly ordered, so it changes the bands but scatters nothing. Its atoms lie 4.4 Å apart, in rows that are 4.4 Å apart and run at 0° to [010] and 90° to [001]. Sizes are nominal. The ballistic conductance counts the open channels at 300 K, and isn't a resistivity. It hasn't been checked against measurements."], "members": [{"member": "Cl", "note": "A start with moments didn't settle or gave no result, so a lower magnetic state may be missed. It has moments in r²SCAN, unlike the bulk in these runs. r²SCAN tends to overestimate a metal's moments, so they may be too large or spurious. The methods differ by over half on the largest moment, which is part of their spread. In r²SCAN the conductance changes by over half within 0.1 eV of the chemical potential, so a small error in the levels would move it much. Of the bare film. In RPBE the conductance changes by over half within 0.1 eV of the chemical potential, so a small error in the levels would move it much.", "r²SCAN": -59.0, "PBEsol": -18.0, "RPBE": -19.0}, {"member": "F", "note": "It has moments in r²SCAN, unlike the bulk in these runs. r²SCAN tends to overestimate a metal's moments, so they may be too large or spurious. The methods differ by over half on the largest moment, which is part of their spread. Of the bare film. In RPBE the conductance changes by over half within 0.1 eV of the chemical potential, so a small error in the levels would move it much.", "r²SCAN": -30.0, "PBEsol": -36.0, "RPBE": -16.0}, {"member": "H", "note": "It has moments in r²SCAN, unlike the bulk in these runs. r²SCAN tends to overestimate a metal's moments, so they may be too large or spurious. Of the bare film. The methods differ by over half on the largest moment, which is part of their spread. Of the bare film. In RPBE the conductance changes by over half within 0.1 eV of the chemical potential, so a small error in the levels would move it much.", "r²SCAN": -40.0, "PBEsol": -15.0, "RPBE": 15.0}, {"member": "N", "note": "It has moments in r²SCAN, unlike the bulk in these runs. r²SCAN tends to overestimate a metal's moments, so they may be too large or spurious. The methods differ by over half on the largest moment, which is part of their spread. In RPBE the conductance changes by over half within 0.1 eV of the chemical potential, so a small error in the levels would move it much.", "r²SCAN": -34.0, "PBEsol": -31.0, "RPBE": -19.0}, {"member": "O", "note": "It has moments in r²SCAN, unlike the bulk in these runs. r²SCAN tends to overestimate a metal's moments, so they may be too large or spurious. Of the bare film. The methods differ by over half on the largest moment, which is part of their spread. Of the bare film. In RPBE the conductance changes by over half within 0.1 eV of the chemical potential, so a small error in the levels would move it much.", "r²SCAN": -20.0, "PBEsol": -20.0, "RPBE": -27.0}], "agreement": {"margin": 3.0, "all methods": {"on_each_member's_sign": {"agree": 4, "disagree": 1}, "on_each_pair's_order": {"agree": 0, "disagree": 9, "too_close_to_tell": 1}}, "PBEsol against r²SCAN": {"on_each_member's_sign": {"agree": 5, "disagree": 0}, "on_each_pair's_order": {"agree": 2, "disagree": 6, "too_close_to_tell": 2}, "mean_difference": 12.6, "mean_absolute_difference_as_percent_of_the_mean_size": 41.0, "mean_absolute_difference_in_changes_between_members_as_percent_of_their_mean_size": 135.2}, "RPBE against r²SCAN": {"on_each_member's_sign": {"agree": 4, "disagree": 1}, "on_each_pair's_order": {"agree": 1, "disagree": 6, "too_close_to_tell": 3}, "mean_difference": 23.4, "mean_absolute_difference_as_percent_of_the_mean_size": 71.6, "mean_absolute_difference_in_changes_between_members_as_percent_of_their_mean_size": 170.5}}}]}